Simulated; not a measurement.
{"series": "Adsorption of IMe on TiN(111)", "what_changes": "how the surface is ended", "about": "These values are gathered from the members' own records, and the series may have further members that aren't given here. A pair of members is compared in the methods that have both. The methods disagree on it if two put it in opposite orders, each by more than any stated margin, and it's otherwise too close to tell if one is within that margin. Signs are counted likewise. A percentage is null where the mean size is within the margin. Agreement between methods doesn't show that they're right.", "quantities": [{"quantity": "adsorption energy, in eV", "methods_and_checks": ["Plane-wave PAW DFT, with one adsorbate in a periodic slab's cell. A learned potential proposed the poses, r²SCAN+rVV10 relaxed the best, and the other functionals took its lowest structure, which they relaxed again on metals and left as it was elsewhere, so another form may be lower in them. Each value is for the lowest structure found in which the adsorbate stays whole, counted from the clean slab and the free adsorbate, and is negative for binding. A member that reacted in every start, or in effect in its lowest structure, is missing. Reactions weren't searched for and no barrier was calculated, so a member with no remark on a lower product may be only metastable too. Members can also differ in their cell, as each one's coverage shows, and unlike surfaces in their slab's thickness and in how fully they're ended."], "members": [{"member": "TiN(111), with a full layer of NH in the places of the next N", "note": "1.1 per nm²; no bond to the surface; its class is unchecked against measurements", "r²SCAN+rVV10": -0.64, "rev-vdW-DF2": -0.56, "vdW-DF2": -0.56}, {"member": "TiN(111), with a full layer of O in the places of the next N", "note": "1.1 per nm²; C bonded to the surface's Ti at 2.15 Å, with 3 Ti–N bonds of the slab opened; its class is unchecked against measurements", "r²SCAN+rVV10": -1.82, "rev-vdW-DF2": -1.7, "vdW-DF2": -2.23}], "agreement": {"margin": 0.05, "all methods": {"on_each_member's_sign": {"agree": 2, "disagree": 0}, "on_each_pair's_order": {"agree": 1, "disagree": 0}}, "rev-vdW-DF2 against r²SCAN+rVV10": {"on_each_member's_sign": {"agree": 2, "disagree": 0}, "on_each_pair's_order": {"agree": 1, "disagree": 0}, "mean_difference": 0.1, "mean_absolute_difference_as_percent_of_the_mean_size": 8.1, "mean_absolute_difference_in_changes_between_members_as_percent_of_their_mean_size": 3.4}, "vdW-DF2 against r²SCAN+rVV10": {"on_each_member's_sign": {"agree": 2, "disagree": 0}, "on_each_pair's_order": {"agree": 1, "disagree": 0}, "mean_difference": -0.165, "mean_absolute_difference_as_percent_of_the_mean_size": 19.9, "mean_absolute_difference_in_changes_between_members_as_percent_of_their_mean_size": 41.5}}}]}